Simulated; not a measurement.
{"property": "wetting of a surface by a metal: the energies of its first pseudomorphic layers", "metal": "Au", "substrate": "bare WC(0001), ending in W", "series": ["Whole layers on bare WC(0001), ending in W, by the metal", "Whole layers of Au, by the substrate"], "slab": "The slab was cut from the bulk crystal, with 7 atomic layers, and W outermost on both sides. The lowest 3 are held at the bulk's places. Its cell has 7 atoms.", "method": "Plane-wave PAW DFT, with a dipole correction, a 16×16 k-mesh and 0.15 eV of Gaussian smearing, from which the energies are extrapolated to none. r²SCAN+rVV10 (cutoff 450 eV) chose the structures. PBEsol (420 eV), rev-vdW-DF2 (420 eV) and RPBE (420 eV) relaxed those again wherever they give a value, with no wider search. All are on r²SCAN+rVV10's lattice. In the DFT code each final energy had a search for lower electronic states with collinear spins, which doesn't try every magnetic order. There is no spin–orbit, zero-point or thermal term, and no vibrations were calculated. The free atom is in each method's lowest state, which needn't be the real atom's.", "search": "Each layer has one atom in the face's smallest cell. It was relaxed from several symmetric places on each of the lowest stacks so far. Each method then relaxed the best again from a shifted start with no symmetry, while the other places may be saddles. The face's smallest cell allows nothing with a longer period, such as a slightly denser or looser layer, a dislocation, a ripple, or an alloy or antiferromagnetic order within a layer, any of which could lie lower. The clean face is unreconstructed too, which favours wetting where the real one reconstructs.", "definitions": "A layer's energy is the best stack's with it less the best without it, for each atom, over the unstrained bulk metal. If the first is negative, a whole layer is lower than large islands on this bare surface, so the metal wets it in equilibrium. If it's positive, this pseudomorphic layer alone doesn't wet.", "known_errors": "This method missed our own mark against measurements. In r²SCAN+rVV10 the first layer's sign gave the observed growth in 29 of 35 pairs, and wrongly said 'wets' in 1 and 'does not wet' in 5, while guessing that metals alone are wetted gets 29. Most of the latter misses are cobalt's. Real growth needn't be in equilibrium, and no nitride or carbide was among those pairs. On twelve of their own faces, metals' layers, which should be zero, were within 0.04 eV of it (about 1% of their cohesive energies). The smallest cell can hold a layer that isn't stable. ", "layers'_energies_over_the_bulk_metal_eV": {"layer 1": {"r²SCAN+rVV10": -0.66, "PBEsol": -0.75, "rev-vdW-DF2": -0.72, "RPBE": -0.67}, "layer 2": {"r²SCAN+rVV10": -0.18, "PBEsol": -0.16, "rev-vdW-DF2": -0.14, "RPBE": -0.12}, "layer 3": {"r²SCAN+rVV10": -0.08, "PBEsol": -0.07, "rev-vdW-DF2": -0.08, "RPBE": -0.07}}, "agreement_on_the_sign": {"layer 1": "all 4 methods agree", "layer 2": "all 4 methods agree", "layer 3": "all 4 methods agree"}, "first_layer's_change_of_the_surface_energy_J_per_m2": {"r²SCAN+rVV10": -1.44, "PBEsol": -1.64, "rev-vdW-DF2": -1.57, "RPBE": -1.48}, "first_layer's_binding_against_free_atoms_eV": {"r²SCAN+rVV10": 4.48, "PBEsol": 4.48, "rev-vdW-DF2": 4.09, "RPBE": 3.13}, "free_atom's_unpaired_electrons": {"r²SCAN+rVV10": 1.0, "PBEsol": 1.0, "rev-vdW-DF2": 1.0, "RPBE": 1.0}, "bulk_metal_cohesive_energy_eV": {"r²SCAN+rVV10": 3.82, "PBEsol": 3.73, "rev-vdW-DF2": 3.37, "RPBE": 2.46}, "in_r²SCAN+rVV10": {"surface_cell_ang": [[2.518, 1.454], [-2.518, 1.454]], "bulk_metal": "fcc, with a = 4.101 Å", "principal_strains_of_the_layers_percent": {"against its own fcc (111)": [0.3, 0.3]}, "clean_slab": {"work_function_eV": 5.12}, "with 1 layer": {"neighbours_beneath_from_the_first_layer_up": ["3 W at 2.82 Å, and straight above C at a depth of 3.64 Å"], "top_layer's_other_places_over_this_one_eV": {"3 W at 2.89 Å": 0.17}, "bader_charges_from_the_first_layer_up_e": [-0.36], "Hirshfeld_moments_from_the_first_layer_up_muB": [0.0], "top_layer's_d_band_centre_within_-10_to_8_eV_of_the_Fermi_level_eV": -4.05, "work_function_eV": 5.43, "atoms_ang": ["W 0.000 0.000 2.000", "C -0.839 1.454 3.416", "W 0.000 0.000 4.833", "C -0.839 1.454 6.250", "W 0.000 0.000 7.668", "C -0.839 1.454 9.099", "W 0.000 0.000 10.470", "Au 1.679 0.000 12.738"]}, "with 2 layers": {"neighbours_beneath_from_the_first_layer_up": ["3 W at 2.79 Å, and straight above C at a depth of 3.59 Å", "3 Au at 2.88 Å"], "bader_charges_from_the_first_layer_up_e": [-0.32, -0.07], "Hirshfeld_moments_from_the_first_layer_up_muB": [0.0, 0.0], "top_layer's_d_band_centre_within_-10_to_8_eV_of_the_Fermi_level_eV": -3.89, "work_function_eV": 4.93, "atoms_ang": ["W 0.000 0.000 2.000", "C -0.839 1.454 3.416", "W 0.000 0.000 4.833", "C -0.839 1.454 6.258", "W 0.001 0.000 7.666", "C -0.838 1.454 9.107", "W 0.001 0.000 10.465", "Au 1.681 0.001 12.693", "Au 3.359 0.001 15.039"]}, "with 3 layers": {"neighbours_beneath_from_the_first_layer_up": ["3 W at 2.79 Å, and straight above C at a depth of 3.59 Å", "2 Au at 2.88 Å and 1 Au at 2.89 Å", "2 Au at 2.92 Å and 1 Au at 2.93 Å, and straight above W at a depth of 6.97 Å"], "bader_charges_from_the_first_layer_up_e": [-0.33, -0.01, -0.04], "Hirshfeld_moments_from_the_first_layer_up_muB": [0.0, 0.0, 0.0], "top_layer's_d_band_centre_within_-10_to_8_eV_of_the_Fermi_level_eV": -3.66, "work_function_eV": 5.13, "atoms_ang": ["W 0.000 0.000 2.000", "C -0.839 1.454 3.416", "W 0.000 0.000 4.833", "C -0.840 1.453 6.256", "W -0.001 0.000 7.666", "C -0.841 1.453 9.105", "W -0.002 -0.001 10.463", "Au 1.675 -0.002 12.696", "Au 3.346 -0.005 15.040", "Au 5.019 -0.009 17.432"]}}, "run_times": ["r²SCAN+rVV10 relaxation of a clean slab (7 atoms): 46 s on 16 vCPUs (AMD EPYC).", "r²SCAN+rVV10 relaxation of whole layers, with the search for lower states, in the DFT code, 22 runs (8 to 10 atoms): 114 to 278 s each on 8 vCPUs (AMD EPYC).", "r²SCAN+rVV10 relaxation of whole layers from a shifted start, with no symmetry, in the DFT code, 3 runs (8 to 10 atoms): 40 to 61 s each on 8 vCPUs (AMD EPYC).", "PBEsol relaxation of a clean slab (7 atoms): 4 s on 16 vCPUs (AMD EPYC).", "PBEsol relaxation of whole layers, with the search for lower states, in the DFT code, 3 runs (8 to 10 atoms): 63 to 114 s each on 8 vCPUs (AMD EPYC).", "PBEsol relaxation of whole layers from a shifted start, with no symmetry, in the DFT code, 3 runs (8 to 10 atoms): 30 to 44 s each on 8 vCPUs (AMD EPYC).", "rev-vdW-DF2 relaxation of a clean slab (7 atoms): 7 s on 16 vCPUs (AMD EPYC).", "rev-vdW-DF2 relaxation of whole layers, with the search for lower states, in the DFT code, 3 runs (8 to 10 atoms): 78 to 92 s each on 8 vCPUs (AMD EPYC).", "rev-vdW-DF2 relaxation of whole layers from a shifted start, with no symmetry, in the DFT code, 3 runs (8 to 10 atoms): 33 to 64 s each on 8 vCPUs (AMD EPYC).", "RPBE relaxation of a clean slab (7 atoms): 4 s on 16 vCPUs (AMD EPYC).", "RPBE relaxation of whole layers, with the search for lower states, in the DFT code, 3 runs (8 to 10 atoms): 66 to 112 s each on 8 vCPUs (AMD EPYC).", "RPBE relaxation of whole layers from a shifted start, with no symmetry, in the DFT code, 3 runs (8 to 10 atoms): 30 to 71 s each on 8 vCPUs (AMD EPYC).", "r²SCAN+rVV10 single point of a clean slab, with the search for lower states, in the DFT code (7 atoms): 42 s on 16 vCPUs (AMD EPYC).", "r²SCAN+rVV10 states of a free atom in the DFT code (1 atoms): 21 s on 8 vCPUs (AMD EPYC).", "r²SCAN+rVV10 relaxation of a bulk metal in the DFT code (1 atoms): 8 s on 8 vCPUs (AMD EPYC).", "PBEsol single point of a clean slab, with the search for lower states, in the DFT code (7 atoms): 22 s on 16 vCPUs (AMD EPYC).", "PBEsol states of a free atom in the DFT code (1 atoms): 10 s on 8 vCPUs (AMD EPYC).", "PBEsol relaxation of a bulk metal in the DFT code (1 atoms): 7 s on 8 vCPUs (AMD EPYC).", "rev-vdW-DF2 single point of a clean slab, with the search for lower states, in the DFT code (7 atoms): 25 s on 16 vCPUs (AMD EPYC).", "rev-vdW-DF2 states of a free atom in the DFT code (1 atoms): 17 s on 8 vCPUs (AMD EPYC).", "rev-vdW-DF2 relaxation of a bulk metal in the DFT code (1 atoms): 7 s on 8 vCPUs (AMD EPYC).", "RPBE single point of a clean slab, with the search for lower states, in the DFT code (7 atoms): 21 s on 16 vCPUs (AMD EPYC).", "RPBE states of a free atom in the DFT code (1 atoms): 9 s on 8 vCPUs (AMD EPYC).", "RPBE relaxation of a bulk metal in the DFT code (1 atoms): 7 s on 8 vCPUs (AMD EPYC)."]}